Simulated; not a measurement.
{"material": "P-4m2 AlInP₂(112) [zincblende (110)] on P6₃/mmc MoS₂(0001)", "family": "junctions of semiconductors and insulators", "design": {"substrate": "MoS2", "film": "AlInP2", "fit": 1}, "method": "One abrupt interface between two stoichiometric slabs in vacuum, at 0 K, with the film strained to the substrate. Indices are on the axes of each space group's standard setting. Each crystal was relaxed beforehand in r²SCAN+rVV10 in VASP. The learned potential PET-MAD ranked its faces and endings, and with D3 chose the arrangement, and but for magnetic metals and some other magnets set the film's thinning and inner displacements and each slab's far face, which DFT holds as they are. r²SCAN+rVV10 in our DFT code (PAW, 480 eV, dipole correction) relaxed up to 6 Å on each side of the interface, and the same atoms of each slab alone, for up to three pairs of endings. The values are those of the pair with the highest work of separation less the cost of its two cuts, which is the potential's less what the bare slabs gain in DFT. Band edges are those of the unstrained bulk crystals in HSE06, plus any spin–orbit shift from r²SCAN in VASP, lined up by the atoms' potentials in each slab's middle, and followed to the interface along any field there.", "check_against_measurements": {"summary": "The valence offsets were compared with published measurements on 103 pairs, whatever face was measured, and the conduction offsets on 40, many of them derived from measured gaps. They were 0.91 and 0.93 eV off (root mean square). Half of the valence offsets were within 0.38 eV, but 19 missed by over 1 eV, and the worst by 3.9 eV. Sorted afterwards, those with a face that is said to be made neutral by a partly filled plane, or with a warning of a field, did no better than predicting no change, and those with a gap of over 6 eV were about 1.2 eV off. The work and the dipole are unchecked. About a fifth of the library was added after this comparison: most of its magnets, ordered alloys and semimetals, every crystal of over 24 atoms, and those with Pr, Nd or a noble gas.", "properties": {"valence offset": {"bar": "missed, with a mean error in a change of 0.92 eV, against a bar of 0.35 and 1.76 for predicting no change", "least_change_taken_as_resolved": "0.95 eV"}, "conduction offset": {"bar": "missed, with a mean error in a change of 0.70 eV, against a bar of 0.35 and 1.42 for predicting no change", "least_change_taken_as_resolved": "0.95 eV"}}}, "warnings": ["AlInP₂ is a small ordered cell, which stands for a crystal whose mixed atoms are usually disordered. Its gap and band edges may differ from a random one's by a few tenths of an eV.", "Nothing tests how far the two crystals would react in time, or whether this interface could be grown. Other faces, endings or oxygen contents can give very different values."], "substrate": {"formula": "MoS2", "space_group": "P6_3/mmc", "lattice_lengths_A": [3.175, 3.175, 12.402], "face": "(0001)", "cells_in_the_ending": 1, "outer_planes_before_relaxing": "S, Mo at 1.6 Å", "on_the_relaxed_bare_face": "each element's outermost atom lies at a depth of 0.0 Å for S and 1.6 Å for Mo", "hse06_gap_eV": 1.45, "r2scan_rvv10_gap_without_spin_orbit_coupling_eV": 1.01, "spin_orbit_coupling_included": true, "bare_ionisation_energy_eV": 5.73, "bare_electron_affinity_eV": 4.29}, "film": {"formula": "AlInP2", "space_group": "P-4m2", "lattice_lengths_A": [4.0, 4.0, 5.688], "face": "(112)", "cells_in_the_ending": 1, "outer_planes_before_relaxing": "AlInP₂, AlInP₂ at 2.1 Å", "on_the_relaxed_bare_face": "each element's outermost atom lies at a depth of 0.0 Å for P, 0.7 Å for In and 0.8 Å for Al", "note": "The lattice lengths are the unstrained crystal's, and the bare levels the strained film's.", "hse06_gap_eV": 2.19, "r2scan_rvv10_gap_without_spin_orbit_coupling_eV": 1.84, "spin_orbit_coupling_included": true, "bare_ionisation_energy_eV": 5.75, "bare_electron_affinity_eV": 3.57}, "fit": "2 cells of AlInP₂(112) on 10 of MoS₂(0001), with [1-10] along [1-100], in 87.3 Å² and 192 atoms; the film is strained by −1.1% and −2.8% in the plane and +1.7% along its normal", "values": {"valence_offset_eV": -0.07, "conduction_offset_eV": 0.68, "work_of_separation_J_per_m2": 0.27, "shortest_distance_across_A": 3.28, "interface_dipole_eV": -0.05, "alignment": "between types I and II, as the two valence edges are nearly level"}, "standard_errors": {}, "definitions": {"valence_offset_eV": "The film's valence edge less the substrate's.", "conduction_offset_eV": "The film's conduction edge less the substrate's.", "work_of_separation_J_per_m2": "The energy to part the interface into two relaxed slabs, with the film still strained.", "shortest_distance_across_A": "The shortest distance between an atom of the substrate and one of the film.", "interface_dipole_eV": "How far joining raises the film's levels against the substrate's, from where a common vacuum level puts them."}, "search": ["the learned potential PET-MAD, with D3's dispersion, relaxed 32 placings, and has a work of separation of 0.28 J/m² for this one", "MoS₂ ends, before relaxing and in one cell of its face, in S, Mo at 1.6 Å", "AlInP₂ ends, before relaxing and in one cell of its face, in AlInP₂, AlInP₂ at 2.1 Å", "AlInP₂'s indices are on its ordered cell's axes, and its (112) is the (110) face of its parent zincblende"], "other_endings": [], "bonding": "shortest distance across 3.28 Å (P–S, the film's atom first); contacts within 1.17 times their covalent radii and 0.7 Å of both atoms' shortest: none", "structure": {"cell_A": [[0.0, 5.499, 0.0], [-15.874, 0.0, 0.0], [0.0, 0.0, 56.0]], "symbols": "S Mo S S Mo S S Mo S S Mo S S Mo S S Mo S S Mo S S Mo S S Mo S S Mo S S Mo S S Mo S S Mo S S Mo S S Mo S S Mo S S Mo S S Mo S S Mo S S Mo S S Mo S S Mo S S Mo S S Mo S S Mo S S Mo S S Mo S S Mo S S Mo S S Mo S S Mo S S Mo S S Mo S S Mo S S Mo S S Mo S S Mo S S Mo S S Mo S S Mo S P In Al P P In Al P P In Al P P In Al P P In Al P P In Al P P In Al P P In Al P P In Al P P In Al P P In Al P P In Al P P In Al P P In Al P P In Al P P In Al P P In Al P P In Al P", "substrate_atoms": 120, "positions_from_the_learned_potential_A": [[-11.11, 0.92, 7.28], [-12.7, 1.83, 8.83], [-11.11, 0.92, 10.39], [-12.7, 1.83, 13.44], [-11.11, 0.92, 15.0], [-12.7, 1.83, 16.55], [-11.11, 0.92, 19.64], [-12.7, 1.83, 21.2], [-11.11, 0.92, 22.75], [-12.7, 1.81, 25.77], [-11.11, 0.89, 27.33], [-12.7, 1.79, 28.88], [-12.7, 3.67, 7.28], [-14.29, 4.58, 8.83], [-12.7, 3.67, 10.39], [-14.29, 4.58, 13.44], [-12.7, 3.67, 15.0], [-14.29, 4.58, 16.55], [-12.7, 3.67, 19.64], [-14.29, 4.58, 21.2], [-12.7, 3.67, 22.75], [-14.29, 4.55, 25.78], [-12.7, 3.64, 27.35], [-14.29, 4.56, 28.91], [-7.94, 0.92, 7.28], [-9.53, 1.83, 8.83], [-7.94, 0.92, 10.39], [-9.52, 1.83, 13.44], [-7.94, 0.92, 15.0], [-9.52, 1.83, 16.55], [-7.94, 0.92, 19.64], [-9.52, 1.83, 21.2], [-7.94, 0.92, 22.75], [-9.52, 1.82, 25.78], [-7.94, 0.91, 27.35], [-9.54, 1.81, 28.9], [-9.53, 3.67, 7.28], [-11.11, 4.58, 8.83], [-9.53, 3.67, 10.39], [-11.11, 4.58, 13.44], [-9.52, 3.67, 15.0], [-11.11, 4.58, 16.55], [-9.52, 3.67, 19.64], [-11.11, 4.58, 21.2], [-9.52, 3.67, 22.75], [-11.11, 4.55, 25.79], [-9.52, 3.64, 27.35], [-11.1, 4.57, 28.9], [-4.76, 0.92, 7.28], [-6.35, 1.83, 8.83], [-4.76, 0.92, 10.39], [-6.35, 1.83, 13.44], [-4.76, 0.92, 15.0], [-6.35, 1.83, 16.55], [-4.76, 0.92, 19.64], [-6.35, 1.83, 21.2], [-4.76, 0.92, 22.75], [-6.35, 1.82, 25.79], [-4.76, 0.91, 27.34], [-6.35, 1.82, 28.91], [-6.35, 3.67, 7.28], [-7.94, 4.58, 8.83], [-6.35, 3.67, 10.39], [-7.94, 4.58, 13.44], [-6.35, 3.67, 15.0], [-7.94, 4.58, 16.55], [-6.35, 3.67, 19.64], [-7.94, 4.58, 21.2], [-6.35, 3.67, 22.75], [-7.93, 4.57, 25.79], [-6.35, 3.65, 27.35], [-7.93, 4.58, 28.9], [-1.59, 0.92, 7.28], [-3.18, 1.83, 8.83], [-1.59, 0.92, 10.39], [-3.17, 1.83, 13.44], [-1.59, 0.92, 15.0], [-3.17, 1.83, 16.55], [-1.59, 0.92, 19.64], [-3.17, 1.83, 21.2], [-1.59, 0.92, 22.75], [-3.17, 1.82, 25.78], [-1.58, 0.89, 27.33], [-3.16, 1.81, 28.9], [-3.18, 3.67, 7.28], [-4.76, 4.58, 8.83], [-3.18, 3.67, 10.39], [-4.76, 4.58, 13.44], [-3.17, 3.67, 15.0], [-4.76, 4.58, 16.55], [-3.17, 3.67, 19.64], [-4.76, 4.58, 21.2], [-3.17, 3.67, 22.75], [-4.76, 4.57, 25.79], [-3.17, 3.65, 27.35], [-4.76, 4.58, 28.89], [-14.29, 0.92, 7.28], [-0.0, 1.83, 8.83], [-14.29, 0.92, 10.39], [-0.0, 1.83, 13.44], [-14.29, 0.92, 15.0], [-0.0, 1.83, 16.55], [-14.29, 0.92, 19.64], [-0.0, 1.83, 21.2], [-14.29, 0.92, 22.75], [-15.87, 1.81, 25.78], [-14.29, 0.88, 27.32], [-15.86, 1.8, 28.88], [-0.0, 3.67, 7.28], [-1.59, 4.58, 8.83], [-0.0, 3.67, 10.39], [-1.59, 4.58, 13.44], [-0.0, 3.67, 15.0], [-1.59, 4.58, 16.55], [-0.0, 3.67, 19.64], [-1.59, 4.58, 21.2], [-0.0, 3.67, 22.75], [-1.59, 4.56, 25.79], [-15.87, 3.64, 27.35], [-1.59, 4.57, 28.9], [-0.66, 3.2, 48.72], [-14.42, 4.3, 48.01], [-2.58, 4.25, 47.97], [-4.44, 3.0, 48.54], [-2.63, 0.51, 46.45], [-0.57, 1.94, 46.49], [-4.52, 1.91, 46.44], [-6.43, 0.54, 46.24], [-4.6, 3.26, 44.45], [-2.52, 4.66, 44.31], [-14.45, 4.65, 44.31], [-0.46, 3.24, 44.27], [-14.52, 0.54, 42.39], [-4.51, 1.94, 42.3], [-0.55, 1.92, 42.3], [-2.44, 0.52, 42.21], [-0.62, 3.28, 40.35], [-14.42, 4.69, 40.26], [-2.52, 4.67, 40.26], [-4.41, 3.27, 40.17], [-2.59, 0.54, 38.31], [-0.52, 1.94, 38.23], [-4.49, 1.92, 38.22], [-6.38, 0.52, 38.13], [-4.57, 3.25, 36.26], [-2.51, 4.67, 36.21], [-14.4, 4.66, 36.19], [-0.43, 3.27, 36.08], [-14.48, 0.53, 34.23], [-4.47, 1.96, 34.05], [-0.5, 1.93, 34.1], [-2.4, 0.53, 34.08], [-0.63, 3.01, 32.01], [-6.49, 4.35, 32.43], [-2.46, 4.29, 32.53], [-4.37, 3.21, 31.83], [-8.6, 3.2, 48.72], [-6.48, 4.3, 48.01], [-10.51, 4.25, 47.97], [-12.37, 3.0, 48.54], [-10.57, 0.51, 46.45], [-8.51, 1.94, 46.49], [-12.46, 1.91, 46.44], [-14.36, 0.54, 46.24], [-12.54, 3.26, 44.45], [-10.46, 4.66, 44.31], [-6.51, 4.65, 44.31], [-8.4, 3.24, 44.27], [-6.59, 0.54, 42.39], [-12.44, 1.94, 42.3], [-8.48, 1.92, 42.3], [-10.37, 0.52, 42.21], [-8.56, 3.28, 40.35], [-6.48, 4.69, 40.26], [-10.46, 4.67, 40.26], [-12.35, 3.27, 40.17], [-10.53, 0.54, 38.31], [-8.45, 1.94, 38.23], [-12.43, 1.92, 38.22], [-14.32, 0.52, 38.13], [-12.51, 3.25, 36.26], [-10.44, 4.67, 36.21], [-6.46, 4.66, 36.2], [-8.36, 3.27, 36.08], [-6.54, 0.55, 34.26], [-12.42, 1.96, 34.06], [-8.44, 1.94, 34.1], [-10.34, 0.54, 34.09], [-8.54, 3.02, 32.01], [-14.44, 4.34, 32.38], [-10.38, 4.3, 32.55], [-12.28, 3.22, 31.86]], "relaxed_positions_A": [[-11.11, 0.92, 7.28], [-12.7, 1.83, 8.83], [-11.11, 0.92, 10.39], [-12.7, 1.83, 13.44], [-11.11, 0.92, 15.0], [-12.7, 1.83, 16.55], [-11.11, 0.92, 19.64], [-12.7, 1.83, 21.2], [-11.11, 0.92, 22.75], [-12.7, 1.82, 25.78], [-11.11, 0.9, 27.34], [-12.7, 1.8, 28.89], [-12.7, 3.67, 7.28], [-14.29, 4.58, 8.83], [-12.7, 3.67, 10.39], [-14.29, 4.58, 13.44], [-12.7, 3.67, 15.0], [-14.29, 4.58, 16.55], [-12.7, 3.67, 19.64], [-14.29, 4.58, 21.2], [-12.7, 3.67, 22.75], [-14.29, 4.55, 25.8], [-12.69, 3.64, 27.36], [-14.29, 4.57, 28.91], [-7.94, 0.92, 7.28], [-9.53, 1.83, 8.83], [-7.94, 0.92, 10.39], [-9.52, 1.83, 13.44], [-7.94, 0.92, 15.0], [-9.52, 1.83, 16.55], [-7.94, 0.92, 19.64], [-9.52, 1.83, 21.2], [-7.94, 0.92, 22.75], [-9.52, 1.82, 25.79], [-7.94, 0.91, 27.35], [-9.53, 1.81, 28.9], [-9.53, 3.67, 7.28], [-11.11, 4.58, 8.83], [-9.53, 3.67, 10.39], [-11.11, 4.58, 13.44], [-9.52, 3.67, 15.0], [-11.11, 4.58, 16.55], [-9.52, 3.67, 19.64], [-11.11, 4.58, 21.2], [-9.52, 3.67, 22.75], [-11.11, 4.56, 25.8], [-9.52, 3.65, 27.36], [-11.1, 4.58, 28.91], [-4.76, 0.92, 7.28], [-6.35, 1.83, 8.83], [-4.76, 0.92, 10.39], [-6.35, 1.83, 13.44], [-4.76, 0.92, 15.0], [-6.35, 1.83, 16.55], [-4.76, 0.92, 19.64], [-6.35, 1.83, 21.2], [-4.76, 0.92, 22.75], [-6.35, 1.83, 25.8], [-4.76, 0.91, 27.34], [-6.35, 1.82, 28.91], [-6.35, 3.67, 7.28], [-7.94, 4.58, 8.83], [-6.35, 3.67, 10.39], [-7.94, 4.58, 13.44], [-6.35, 3.67, 15.0], [-7.94, 4.58, 16.55], [-6.35, 3.67, 19.64], [-7.94, 4.58, 21.2], [-6.35, 3.67, 22.75], [-7.93, 4.57, 25.8], [-6.35, 3.66, 27.36], [-7.93, 4.58, 28.91], [-1.59, 0.92, 7.28], [-3.18, 1.83, 8.83], [-1.59, 0.92, 10.39], [-3.17, 1.83, 13.44], [-1.59, 0.92, 15.0], [-3.17, 1.83, 16.55], [-1.59, 0.92, 19.64], [-3.17, 1.83, 21.2], [-1.59, 0.92, 22.75], [-3.17, 1.83, 25.79], [-1.58, 0.91, 27.34], [-3.17, 1.82, 28.91], [-3.18, 3.67, 7.28], [-4.76, 4.58, 8.83], [-3.18, 3.67, 10.39], [-4.76, 4.58, 13.44], [-3.17, 3.67, 15.0], [-4.76, 4.58, 16.55], [-3.17, 3.67, 19.64], [-4.76, 4.58, 21.2], [-3.17, 3.67, 22.75], [-4.76, 4.57, 25.8], [-3.18, 3.65, 27.36], [-4.76, 4.59, 28.9], [-14.29, 0.92, 7.28], [-0.0, 1.83, 8.83], [-14.29, 0.92, 10.39], [0.0, 1.83, 13.44], [-14.29, 0.92, 15.0], [0.0, 1.83, 16.55], [-14.29, 0.92, 19.64], [0.0, 1.83, 21.2], [-14.29, 0.92, 22.75], [-15.87, 1.82, 25.79], [-14.29, 0.9, 27.33], [-15.87, 1.8, 28.89], [-0.0, 3.67, 7.28], [-1.59, 4.58, 8.83], [-0.0, 3.67, 10.39], [-1.59, 4.58, 13.44], [0.0, 3.67, 15.0], [-1.59, 4.58, 16.55], [0.0, 3.67, 19.64], [-1.59, 4.58, 21.2], [0.0, 3.67, 22.75], [-1.59, 4.56, 25.8], [-15.88, 3.64, 27.36], [-1.59, 4.58, 28.91], [-0.65, 3.2, 48.76], [-14.41, 4.3, 48.05], [-2.57, 4.25, 48.01], [-4.43, 3.0, 48.58], [-2.62, 0.51, 46.48], [-0.56, 1.94, 46.52], [-4.51, 1.91, 46.47], [-6.42, 0.54, 46.28], [-4.6, 3.26, 44.49], [-2.51, 4.66, 44.34], [-14.44, 4.65, 44.35], [-0.45, 3.24, 44.31], [-14.51, 0.54, 42.43], [-4.5, 1.94, 42.34], [-0.54, 1.92, 42.33], [-2.43, 0.52, 42.25], [-0.61, 3.28, 40.39], [-14.41, 4.69, 40.3], [-2.51, 4.67, 40.3], [-4.4, 3.27, 40.21], [-2.59, 0.54, 38.35], [-0.51, 1.94, 38.26], [-4.48, 1.92, 38.26], [-6.38, 0.52, 38.17], [-4.57, 3.24, 36.28], [-2.51, 4.67, 36.25], [-14.4, 4.66, 36.23], [-0.43, 3.27, 36.12], [-14.48, 0.52, 34.28], [-4.47, 1.96, 34.07], [-0.5, 1.93, 34.13], [-2.4, 0.53, 34.11], [-0.63, 2.99, 32.03], [-6.5, 4.34, 32.47], [-2.46, 4.28, 32.57], [-4.38, 3.21, 31.85], [-8.59, 3.2, 48.76], [-6.48, 4.3, 48.05], [-10.51, 4.25, 48.01], [-12.37, 3.0, 48.58], [-10.56, 0.51, 46.48], [-8.5, 1.94, 46.52], [-12.45, 1.91, 46.47], [-14.36, 0.54, 46.28], [-12.53, 3.26, 44.49], [-10.45, 4.66, 44.34], [-6.5, 4.65, 44.35], [-8.39, 3.24, 44.31], [-6.58, 0.54, 42.43], [-12.44, 1.94, 42.34], [-8.48, 1.92, 42.33], [-10.37, 0.52, 42.25], [-8.55, 3.28, 40.39], [-6.47, 4.69, 40.3], [-10.45, 4.67, 40.3], [-12.34, 3.27, 40.21], [-10.52, 0.54, 38.35], [-8.44, 1.94, 38.26], [-12.42, 1.92, 38.26], [-14.31, 0.52, 38.17], [-12.51, 3.24, 36.29], [-10.45, 4.67, 36.25], [-6.46, 4.66, 36.24], [-8.36, 3.27, 36.12], [-6.54, 0.54, 34.3], [-12.42, 1.95, 34.08], [-8.44, 1.93, 34.14], [-10.34, 0.54, 34.12], [-8.54, 3.0, 32.03], [-14.44, 4.33, 32.43], [-10.38, 4.28, 32.59], [-12.29, 3.22, 31.88]], "largest_force_eV_per_A": 0.066}, "run_times": ["structure search with the learned potential PET-MAD and D3 (192 atoms): 229 s on 16 vCPUs (Intel Xeon).", "r²SCAN+rVV10 potentials and edges of a bulk crystal in our DFT code, 2 runs (4 to 6 atoms): 5 s each on 16 vCPUs (AMD EPYC, Intel Xeon).", "HSE06 band edges of a bulk crystal in our DFT code, 2 runs (4 to 6 atoms): 6 to 7 s each on 16 vCPUs (AMD EPYC).", "r²SCAN+rVV10 relaxation of a slab in our DFT code, 3 runs (72 to 192 atoms): 52 to 374 s each on 16 vCPUs (AMD EPYC).", "r²SCAN+rVV10 single point of a slab in our DFT code, 3 runs (72 to 192 atoms): 24 to 256 s each on 16 vCPUs (AMD EPYC, Intel Xeon)."]}